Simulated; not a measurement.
{"material": "R-3c Ga₂O₃(0001) on P6₃/mmc BN(0001)", "family": "junctions of semiconductors and insulators", "design": {"substrate": "BN", "film": "Ga2O3 R-3c", "fit": 1}, "method": "One abrupt interface between two stoichiometric slabs in vacuum, at 0 K, with the film strained to the substrate. Each crystal was relaxed beforehand in r²SCAN+rVV10 in VASP. The learned potential PET-MAD ranked its faces and endings, and with D3 chose the arrangement, and but for a ferromagnet set the film's thinning and inner displacements and each slab's far face, which DFT holds as they are. r²SCAN+rVV10 in our DFT code (PAW, 480 eV, dipole correction) relaxed up to 6 Å on each side of the interface, and the same atoms of each slab alone, for up to three pairs of endings. The values are those of the pair with the highest work of separation less what its two cuts cost in the potential. Band edges are those of the unstrained bulk crystals in HSE06, plus any spin–orbit shift from r²SCAN in VASP, lined up by the atoms' potentials in each slab's middle, and followed to the interface along any field there.", "check_against_measurements": {"summary": "The valence offsets were compared with published measurements on 103 pairs, whatever face was measured, and the conduction offsets on 40, many of them derived from measured gaps. They were 0.91 and 0.93 eV off (root mean square). Half of the valence offsets were within 0.38 eV, but 19 missed by over 1 eV, and the worst by 3.9 eV. Sorted afterwards, those with a face that is said to be made neutral by a partly filled plane, or with a warning of a field, did no better than predicting no change, and those with a gap of over 6 eV were about 1.2 eV off. The work and the dipole are unchecked. About a fifth of the library was added after this comparison: most of its magnets, ordered alloys and semimetals, every crystal of over 24 atoms, and those with Pr, Nd or a noble gas.", "properties": {"valence offset": {"bar": "missed, with a mean error in a change of 0.92 eV, against a bar of 0.35 and 1.76 for predicting no change", "least_change_taken_as_resolved": "0.95 eV"}, "conduction offset": {"bar": "missed, with a mean error in a change of 0.70 eV, against a bar of 0.35 and 1.42 for predicting no change", "least_change_taken_as_resolved": "0.95 eV"}}}, "known_limit": "Our DFT code often warns that a k-mesh, which is shifted off Γ, lacks the crystal's symmetry. For 107 bulk crystals with that warning, the HSE06 gaps were within 0.1 eV of VASP's. Its effect on the slabs is untested.", "warnings": ["Nothing tests whether the two crystals would react, or whether this interface could be grown. Other faces, endings or oxygen contents can give very different values."], "substrate": {"formula": "BN", "space_group": "P6_3/mmc", "lattice_lengths_A": [2.502, 2.502, 6.471], "face": "(0001)", "cells_in_the_ending": 1, "outer_planes_before_relaxing": "BN, BN at 3.2 Å", "hse06_gap_eV": 5.52, "spin_orbit_coupling_included": false, "bare_ionisation_energy_eV": 6.58, "bare_electron_affinity_eV": 1.07}, "film": {"formula": "Ga2O3", "space_group": "R-3c", "lattice_lengths_A": [4.985, 4.985, 13.421], "face": "(0001)", "cells_in_the_ending": 1, "outer_planes_before_relaxing": "Ga, O₃ at 0.8 Å, Ga at 1.6 Å, Ga at 2.2 Å", "hse06_gap_eV": 4.63, "spin_orbit_coupling_included": true, "bare_ionisation_energy_eV": 7.99, "bare_electron_affinity_eV": 3.36}, "fit": "1 cell of Ga₂O₃(0001) on 4 of BN(0001), with [11-20] along [11-20], in 21.7 Å² and 88 atoms; the film is strained by +0.4% and +0.4% in the plane and −0.2% along its normal", "values": {"valence_offset_eV": -0.05, "conduction_offset_eV": -0.94, "work_of_separation_J_per_m2": 0.54, "shortest_distance_across_A": 2.58, "interface_dipole_eV": 1.35, "alignment": "between types I and II, as the two valence edges are nearly level"}, "standard_errors": {}, "definitions": {"valence_offset_eV": "The film's valence edge less the substrate's.", "conduction_offset_eV": "The film's conduction edge less the substrate's.", "work_of_separation_J_per_m2": "The energy to part the interface into two relaxed slabs, with the film still strained.", "shortest_distance_across_A": "The shortest distance between an atom of the substrate and one of the film.", "interface_dipole_eV": "How far joining raises the film's levels against the substrate's, from where a common vacuum level puts them."}, "search": ["the learned potential PET-MAD, with D3's dispersion, relaxed 32 placings, and has a work of separation of 0.53 J/m² for this one", "BN ends, before relaxing and in one cell of its face, in BN, BN at 3.2 Å", "Ga₂O₃ ends, before relaxing and in one cell of its face, in Ga, O₃ at 0.8 Å, Ga at 1.6 Å, Ga at 2.2 Å"], "other_endings": [], "bonding": "shortest distance across 2.58 Å (Ga–N, the film's atom first); contacts within 1.17 times their covalent radii and 0.7 Å of both atoms' shortest: none", "structure": {"cell_A": [[5.005, 0.0, 0.0], [-2.502, 4.334, 0.0], [0.0, 0.0, 50.4]], "symbols": "B N B N B N B N B N B N B N B N B N B N B N B N B N B N B N B N B N B N B N B N B N B N B N B N Ga O O O Ga Ga O O O Ga Ga O O O Ga Ga O O O Ga Ga O O O Ga Ga O O O Ga Ga O O O Ga Ga O O O Ga", "substrate_atoms": 48, "positions_from_the_learned_potential_A": [[0.02, 1.44, 7.57], [1.27, 0.72, 7.57], [1.24, 0.71, 10.89], [-0.01, 1.44, 10.89], [0.0, 1.44, 14.26], [1.25, 0.72, 14.26], [1.25, 0.72, 17.5], [0.0, 1.44, 17.5], [0.0, 1.44, 20.85], [1.26, 0.72, 20.85], [1.25, 0.74, 24.22], [0.0, 1.45, 24.15], [-1.23, 3.61, 7.57], [0.02, 2.89, 7.57], [-0.01, 2.88, 10.89], [-1.26, 3.6, 10.89], [-1.25, 3.61, 14.26], [0.0, 2.89, 14.26], [0.0, 2.89, 17.5], [-1.25, 3.61, 17.5], [-1.25, 3.61, 20.85], [0.0, 2.89, 20.85], [0.01, 2.89, 24.22], [-1.25, 3.62, 24.36], [2.52, 1.44, 7.57], [3.77, 0.72, 7.57], [3.74, 0.71, 10.89], [2.49, 1.44, 10.89], [2.5, 1.44, 14.26], [3.75, 0.72, 14.26], [3.75, 0.72, 17.5], [2.5, 1.44, 17.5], [2.51, 1.44, 20.85], [3.76, 0.72, 20.85], [3.75, 0.73, 24.17], [2.5, 1.45, 24.15], [1.27, 3.61, 7.57], [2.52, 2.89, 7.57], [2.49, 2.88, 10.89], [1.24, 3.6, 10.89], [1.25, 3.61, 14.26], [2.5, 2.89, 14.26], [2.5, 2.89, 17.5], [1.25, 3.61, 17.5], [1.26, 3.61, 20.85], [2.51, 2.89, 20.85], [2.49, 2.89, 24.22], [1.25, 3.62, 24.15], [-1.26, 3.62, 42.83], [2.92, 2.05, 42.7], [0.51, 3.68, 42.7], [0.3, 0.78, 42.7], [1.24, 2.17, 41.82], [3.75, 0.73, 41.47], [2.02, 0.83, 40.47], [2.02, 3.51, 40.47], [-0.3, 2.17, 40.47], [-1.26, 3.62, 39.62], [1.25, 2.17, 39.06], [0.49, 0.6, 38.23], [2.99, 2.3, 38.23], [0.26, 3.61, 38.23], [3.75, 0.73, 37.41], [-1.26, 3.62, 36.81], [2.0, 3.74, 35.99], [-0.5, 2.04, 35.99], [2.23, 0.73, 36.0], [1.25, 2.17, 35.17], [3.75, 0.73, 34.58], [0.49, 3.49, 33.76], [0.49, 0.86, 33.76], [2.76, 2.17, 33.76], [-1.26, 3.62, 32.94], [1.25, 2.17, 32.35], [-0.5, 2.3, 31.53], [2.01, 0.6, 31.53], [2.23, 3.62, 31.53], [3.75, 0.73, 30.71], [-1.26, 3.61, 30.14], [2.97, 2.06, 29.28], [0.48, 3.72, 29.28], [0.29, 0.73, 29.28], [1.25, 2.17, 28.3], [3.75, 0.73, 27.95], [2.08, 0.85, 27.05], [1.98, 3.56, 27.05], [-0.32, 2.11, 27.05], [-1.26, 3.62, 26.85]], "relaxed_positions_A": [[0.02, 1.44, 7.57], [1.27, 0.72, 7.57], [1.24, 0.71, 10.89], [-0.01, 1.44, 10.89], [0.0, 1.44, 14.26], [1.25, 0.72, 14.26], [1.25, 0.72, 17.5], [0.0, 1.44, 17.5], [0.0, 1.45, 20.77], [1.25, 0.72, 20.77], [1.25, 0.74, 24.12], [-0.0, 1.44, 24.06], [-1.23, 3.61, 7.57], [0.02, 2.89, 7.57], [-0.01, 2.88, 10.89], [-1.26, 3.6, 10.89], [-1.25, 3.61, 14.26], [0.0, 2.89, 14.26], [0.0, 2.89, 17.5], [-1.25, 3.61, 17.5], [-1.25, 3.61, 20.77], [0.0, 2.89, 20.77], [0.01, 2.88, 24.12], [-1.25, 3.61, 24.25], [2.52, 1.44, 7.57], [3.77, 0.72, 7.57], [3.74, 0.71, 10.89], [2.49, 1.44, 10.89], [2.5, 1.44, 14.26], [3.75, 0.72, 14.26], [3.75, 0.72, 17.5], [2.5, 1.44, 17.5], [2.5, 1.45, 20.77], [3.75, 0.72, 20.77], [3.75, 0.73, 24.08], [2.5, 1.45, 24.06], [1.27, 3.61, 7.57], [2.52, 2.89, 7.57], [2.49, 2.88, 10.89], [1.24, 3.6, 10.89], [1.25, 3.61, 14.26], [2.5, 2.89, 14.26], [2.5, 2.89, 17.5], [1.25, 3.61, 17.5], [1.25, 3.61, 20.77], [2.5, 2.89, 20.77], [2.49, 2.89, 24.12], [1.25, 3.61, 24.06], [-1.26, 3.61, 42.81], [2.92, 2.05, 42.69], [0.51, 3.68, 42.69], [0.31, 0.78, 42.69], [1.25, 2.17, 41.81], [3.75, 0.73, 41.45], [2.02, 0.83, 40.46], [2.02, 3.51, 40.46], [-0.3, 2.17, 40.45], [-1.26, 3.62, 39.6], [1.25, 2.17, 39.04], [0.49, 0.6, 38.21], [2.99, 2.3, 38.21], [0.26, 3.61, 38.21], [3.75, 0.73, 37.39], [-1.26, 3.62, 36.8], [2.01, 3.74, 35.98], [-0.5, 2.04, 35.98], [2.23, 0.73, 35.98], [1.25, 2.17, 35.16], [3.75, 0.73, 34.56], [0.49, 3.49, 33.74], [0.49, 0.86, 33.74], [2.77, 2.17, 33.74], [-1.26, 3.62, 32.92], [1.25, 2.17, 32.33], [-0.5, 2.3, 31.52], [2.01, 0.59, 31.52], [2.23, 3.62, 31.52], [3.75, 0.73, 30.7], [-1.26, 3.62, 30.12], [2.97, 2.06, 29.27], [0.48, 3.72, 29.27], [0.29, 0.73, 29.27], [1.25, 2.17, 28.29], [3.75, 0.73, 27.94], [2.08, 0.84, 27.04], [1.98, 3.56, 27.04], [-0.32, 2.11, 27.04], [-1.25, 3.62, 26.83]], "largest_force_eV_per_A": 0.02}, "run_times": ["structure search with the learned potential PET-MAD and D3 (88 atoms): 188 s on 16 vCPUs (AMD EPYC).", "r²SCAN+rVV10 potentials and edges of a bulk crystal in our DFT code, 2 runs (4 to 10 atoms): 3 to 5 s each on 16 vCPUs (AMD EPYC).", "HSE06 band edges of a bulk crystal in our DFT code, 2 runs (4 to 10 atoms): 4 to 7 s each on 16 vCPUs (AMD EPYC).", "r²SCAN+rVV10 relaxation of a slab in our DFT code, 3 runs (40 to 88 atoms): 29 to 242 s each on 16 vCPUs (AMD EPYC, Intel Xeon).", "r²SCAN+rVV10 single point of a slab in our DFT code, 3 runs (40 to 88 atoms): 14 to 55 s each on 16 vCPUs (AMD EPYC)."]}